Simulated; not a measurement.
{"series": "Wet etching of Si(OH)₂F–OSiH₃ by H₃O⁺ (hydrolysis)", "what_changes": "the number of explicit waters", "about": "These values are gathered from the members' own records, and the series may have further members that aren't given here. A pair of members is compared in the methods that have both. The methods disagree on it if two put it in opposite orders, each by more than any stated margin, and it's otherwise too close to tell if one is within that margin. Signs are counted likewise. A percentage is null where the mean size is within the margin. Agreement between methods doesn't show that they're right.", "quantities": [{"quantity": "the free-energy barrier at 25 °C, in kJ/mol, as the largest rise from the separate reactants, their complex or an intermediate", "methods_and_checks": ["Each cluster is a free molecule, whose name gives the bond that breaks after a dash, or as atoms 1 and 2 of its SMILES, and one step's rate isn't a film's etch rate. The functionals' values are def2-TZVPD single points by PySCF 2.15.1, in SMD water unless another continuum is named, on B3LYP-D4's structures, which a learned potential proposed, and with B3LYP-D4's vibrations. Any CCSD(T) is Psi4 1.11's DLPNO, with MP2's correction to the basis limit and ωB97M-V's solvation. The separate reactants are the cluster alone, and the etchant with its waters, each at 1 mol/L but for water, which is pure. Every method's barrier is along the path whose top is the lowest found by ωB97M-V, though it may start from a minimum beside that path, and every method's highest free energy is on that same path, which needn't be the lowest by the other methods. These calculations missed their check against measurements. ωB97M-V's barriers are 13 kJ/mol (17%) off on average for molecules in water, and order 49 of 53 clearly different pairs rightly, but its differences are about as far off as the measured ones are large. Against films' etch rates it's 27 kJ/mol (30%) off for Si, Ge and their compounds, and 44 (54%) too low for metals' oxides. It orders only 24 of 35 clear pairs of films rightly, and wrongly makes nitride faster than silica in dilute HF, and Ge slower than Si in H₂O₂.", {"for": ["no further water molecules", "1 further water molecule"], "about": "The continuum alone hydrates a small ion too weakly, so with few waters the separate reactants lie too high, by tens of kJ/mol where there are none, and the levels above them are too low. The barrier can still be much higher, with so little water to carry a proton or hydrate the group that leaves."}, "Water's own path also runs in such a bath, so a barrier above water's doesn't mean that this etchant slows the step.", {"for": ["2 further water molecules", "3 further water molecules", "4 further water molecules", "6 further water molecules"], "about": "H₃O⁺ has to stay beside the bond, and one of its own few waters attacks, so its barrier is probably higher than in a bath. "}], "members": [{"member": "no further water molecules", "note": "Associative.", "ωB97M-V": 82.8, "PBE0-D3(BJ)": 84.7, "r²SCAN-D4": 85.2, "LC-ωPBE-D3(BJ)": 84.7, "CCSD(T)": 87.0, "ωB97M-V in C-PCM": 69.5}, {"member": "1 further water molecule", "note": "Associative. Its record lists a doubt.", "ωB97M-V": 81.3, "PBE0-D3(BJ)": 84.8, "r²SCAN-D4": 82.9, "LC-ωPBE-D3(BJ)": 84.1, "CCSD(T)": 86.0, "ωB97M-V in C-PCM": 78.1}, {"member": "2 further water molecules", "note": "Associative. Its record lists a doubt.", "PBE0-D3(BJ)": 82.2, "r²SCAN-D4": 77.5, "LC-ωPBE-D3(BJ)": 81.8, "CCSD(T)": 83.1, "ωB97M-V in C-PCM": 83.5}, {"member": "3 further water molecules", "note": "Associative.", "PBE0-D3(BJ)": 81.9, "r²SCAN-D4": 77.1, "LC-ωPBE-D3(BJ)": 84.4, "CCSD(T)": 95.5, "ωB97M-V in C-PCM": 99.5}, {"member": "4 further water molecules", "note": "Associative.", "PBE0-D3(BJ)": 68.7, "r²SCAN-D4": 63.4, "LC-ωPBE-D3(BJ)": 70.6, "ωB97M-V in C-PCM": 87.1}, {"member": "6 further water molecules", "note": "Associative.", "PBE0-D3(BJ)": 68.4, "r²SCAN-D4": 61.1, "LC-ωPBE-D3(BJ)": 75.8, "ωB97M-V in C-PCM": 83.2}]}, {"quantity": "the path's highest free energy above the separate reactants at 25 °C, in kJ/mol", "methods_and_checks": ["Each cluster is a free molecule, whose name gives the bond that breaks after a dash, or as atoms 1 and 2 of its SMILES, and one step's rate isn't a film's etch rate. The functionals' values are def2-TZVPD single points by PySCF 2.15.1, in SMD water unless another continuum is named, on B3LYP-D4's structures, which a learned potential proposed, and with B3LYP-D4's vibrations. Any CCSD(T) is Psi4 1.11's DLPNO, with MP2's correction to the basis limit and ωB97M-V's solvation. The separate reactants are the cluster alone, and the etchant with its waters, each at 1 mol/L but for water, which is pure. Every method's barrier is along the path whose top is the lowest found by ωB97M-V, though it may start from a minimum beside that path, and every method's highest free energy is on that same path, which needn't be the lowest by the other methods. These calculations missed their check against measurements. ωB97M-V's barriers are 13 kJ/mol (17%) off on average for molecules in water, and order 49 of 53 clearly different pairs rightly, but its differences are about as far off as the measured ones are large. Against films' etch rates it's 27 kJ/mol (30%) off for Si, Ge and their compounds, and 44 (54%) too low for metals' oxides. It orders only 24 of 35 clear pairs of films rightly, and wrongly makes nitride faster than silica in dilute HF, and Ge slower than Si in H₂O₂.", {"for": ["no further water molecules", "1 further water molecule"], "about": "The continuum alone hydrates a small ion too weakly, so with few waters the separate reactants lie too high, by tens of kJ/mol where there are none, and the levels above them are too low. The barrier can still be much higher, with so little water to carry a proton or hydrate the group that leaves."}, "Water's own path also runs in such a bath, so a barrier above water's doesn't mean that this etchant slows the step.", {"for": ["2 further water molecules", "3 further water molecules", "4 further water molecules", "6 further water molecules"], "about": "H₃O⁺ has to stay beside the bond, and one of its own few waters attacks, so its barrier is probably higher than in a bath. "}], "members": [{"member": "no further water molecules", "ωB97M-V": 82.8, "PBE0-D3(BJ)": 84.6, "r²SCAN-D4": 85.2, "LC-ωPBE-D3(BJ)": 84.7, "CCSD(T)": 87.0, "ωB97M-V in C-PCM": 69.5}, {"member": "1 further water molecule", "ωB97M-V": 81.3, "PBE0-D3(BJ)": 84.8, "r²SCAN-D4": 82.9, "LC-ωPBE-D3(BJ)": 84.1, "CCSD(T)": 86.0, "ωB97M-V in C-PCM": 78.1}, {"member": "2 further water molecules", "PBE0-D3(BJ)": 82.2, "r²SCAN-D4": 77.5, "LC-ωPBE-D3(BJ)": 81.8, "CCSD(T)": 83.1, "ωB97M-V in C-PCM": 83.5}, {"member": "3 further water molecules", "PBE0-D3(BJ)": 81.9, "r²SCAN-D4": 77.1, "LC-ωPBE-D3(BJ)": 84.4, "CCSD(T)": 95.5, "ωB97M-V in C-PCM": 99.5}, {"member": "4 further water molecules", "PBE0-D3(BJ)": 68.7, "r²SCAN-D4": 63.4, "LC-ωPBE-D3(BJ)": 70.6, "ωB97M-V in C-PCM": 87.1}, {"member": "6 further water molecules", "PBE0-D3(BJ)": 68.4, "r²SCAN-D4": 61.1, "LC-ωPBE-D3(BJ)": 75.8, "ωB97M-V in C-PCM": 83.2}]}]}